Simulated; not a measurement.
{"series": "Pairs of Be on a site of B with a defect on a site of B in zinc-blende BAs, at the charge 0", "what_changes": "the partner", "about": "These values are gathered from the members' own records, and the series may have further members that aren't given here. A pair of members is compared in the methods that have both. The methods disagree on it if two put it in opposite orders, each by more than any stated margin, and it's otherwise too close to tell if one is within that margin. Signs are counted likewise. A percentage is null where the mean size is within the margin. Agreement between methods doesn't show that they're right.", "quantities": [{"quantity": "the relaxation volume, in Å³", "methods_and_checks": ["Plane-wave PAW DFT, from supercells' stresses, with each method on its own lattice. Against measurements, and as a share of their mean size, HSE06 missed the volumes of 12 dopants in Si, Ge, GaAs and diamond by 20% on average, the pressure shifts of 16 levels in Si, Ge, GaAs and InP by 19%, and the traceless dipoles of 6 defects in Si and diamond by 26%, with every clear sign right. Most of those levels' shifts are largely the band's own. No other host was checked, and so no oxide or nitride."], "members": [{"member": "As on a site of B", "HSE06": 22.5, "DD-r²SCAN": 22.8, "r²SCAN": 23.1}, {"member": "Si on a site of B", "HSE06": 18.9, "DD-r²SCAN": 19.1, "r²SCAN": 19.2}, {"member": "a vacancy of B", "HSE06": 3.1, "DD-r²SCAN": 3.8}], "agreement": {"margin": 0.7, "all methods": {"on_each_member's_sign": {"agree": 3, "disagree": 0}, "on_each_pair's_order": {"agree": 3, "disagree": 0}}, "DD-r²SCAN against HSE06": {"on_each_member's_sign": {"agree": 3, "disagree": 0}, "on_each_pair's_order": {"agree": 3, "disagree": 0}, "mean_difference": 0.4, "mean_absolute_difference_as_percent_of_the_mean_size": 2.7, "mean_absolute_difference_in_changes_between_members_as_percent_of_their_mean_size": 2.6}, "r²SCAN against HSE06": {"on_each_member's_sign": {"agree": 2, "disagree": 0}, "on_each_pair's_order": {"agree": 1, "disagree": 0}, "mean_difference": 0.45, "mean_absolute_difference_as_percent_of_the_mean_size": 2.2, "mean_absolute_difference_in_changes_between_members_as_percent_of_their_mean_size": 8.3}}}]}